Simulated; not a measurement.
{"material": "amorphous Si₇₀Y₂₄Ta₆ oxide", "family": "silicate, aluminate and oxynitride glasses", "design": {"Al": 0, "Mg": 0, "Sr": 0, "La": 0, "Y": 24, "Sc": 0, "Ta": 6, "Ti": 0, "nitrogen": 0}, "nominal_atomic_percent": {"Si": 24.05, "Y": 8.25, "Ta": 2.06, "O": 65.64}, "method": "One small cell of this glass, which a learned potential quenched from the melt. r²SCAN in the DFT code relaxed the atoms without spin, in a cell whose volume the potential had set, and HSE06 was run on the result. A gap lies between a cell's highest filled and lowest empty levels at Γ, so tail and defect states count. The formation energy is from the elements' crystals and O₂ and N₂ molecules, with no correction. The quench is many orders of magnitude faster than any real melt's, and the glass has no hydrogen or pores, so a deposited film may be denser or lighter. This composition may crystallise or unmix when it is really melted.", "check_against_measurements": "None of these values has been checked against measurements.", "atoms_in_the_cell": {"O": 51, "Si": 19, "Ta": 1, "Y": 7}, "shows_crystalline_order": false, "formation_energy_ev_per_atom": -3.129, "r2scan_gap_ev": 4.902, "hse06_gap_ev": 5.967, "relaxation": {"converged": true, "steps": 11, "energy_change_ev": -0.158, "largest_force_left_ev_per_angstrom": 0.03}, "structure_from_the_learned_potential": {"cubic_cell_side_angstrom": 10.449, "positions_angstrom": {"O": [[1.871, 3.038, 3.045], [10.34, 5.65, 0.326], [3.67, 5.704, 4.344], [6.128, 7.901, 6.245], [10.326, 3.109, 9.81], [8.332, 6.895, 1.625], [7.586, 7.53, 3.985], [9.988, 1.8, 1.733], [2.012, 4.195, 0.609], [10.252, 8.516, 8.399], [2.535, 7.158, 9.228], [4.602, 8.584, 3.291], [5.52, 1.602, 0.208], [7.32, 4.923, 3.288], [9.824, 0.458, 10.067], [0.708, 9.462, 5.706], [8.242, 6.18, 6.037], [1.546, 7.306, 4.345], [2.449, 6.405, 6.696], [1.281, 4.938, 8.615], [6.371, 2.393, 2.704], [5.509, 8.55, 0.846], [1.587, 0.302, 8.042], [6.258, 5.084, 7.412], [9.215, 1.057, 7.19], [1.322, 4.738, 5.029], [2.494, 9.905, 3.848], [4.41, 0.566, 2.401], [3.238, 7.234, 1.36], [5.59, 6.602, 9.578], [4.873, 9.199, 8.823], [7.993, 2.541, 0.385], [8.387, 8.955, 6.222], [7.302, 8.602, 9.244], [6.89, 1.404, 6.037], [2.325, 1.572, 0.723], [4.856, 0.198, 4.968], [10.005, 2.697, 4.464], [0.211, 9.03, 3.038], [4.107, 3.142, 1.864], [0.731, 8.018, 0.635], [8.3, 3.609, 6.796], [5.991, 4.002, 9.765], [8.556, 5.613, 8.598], [4.722, 1.077, 7.368], [4.794, 2.9, 5.231], [5.664, 6.439, 2.339], [7.141, 1.875, 8.509], [10.226, 4.683, 2.918], [2.648, 9.488, 0.14], [3.874, 4.996, 8.467]], "Si": [[9.542, 1.935, 0.167], [5.798, 8.218, 9.728], [2.532, 5.882, 8.222], [0.657, 3.73, 3.938], [7.983, 2.072, 7.09], [1.228, 8.947, 4.287], [7.283, 6.474, 2.783], [5.197, 1.53, 5.903], [2.321, 6.021, 5.119], [7.893, 5.148, 7.237], [0.713, 4.48, 10.072], [2.47, 2.95, 1.533], [7.603, 7.647, 5.632], [4.109, 10.056, 3.675], [5.164, 1.848, 1.819], [5.435, 5.2, 8.788], [6.655, 2.547, 9.895], [2.3, 7.927, 0.163], [4.693, 7.7, 1.954]], "Ta": [[0.021, 10.018, 7.388]], "Y": [[3.435, 0.487, 9.151], [5.128, 4.332, 3.687], [9.111, 7.283, 9.75], [8.521, 3.055, 2.942], [0.826, 10.348, 1.251], [10.446, 6.744, 2.317], [6.499, 9.688, 7.309]]}}, "structure_relaxed_by_dft": {"cubic_cell_side_angstrom": 10.449, "positions_angstrom": {"O": [[1.874, 3.022, 3.062], [10.324, 5.627, 0.327], [3.694, 5.741, 4.389], [6.203, 7.93, 6.143], [10.344, 3.083, 9.803], [8.307, 6.867, 1.575], [7.736, 7.525, 3.96], [9.997, 1.864, 1.756], [1.98, 4.18, 0.63], [10.237, 8.499, 8.397], [2.555, 7.136, 9.251], [4.688, 8.627, 3.28], [5.55, 1.638, 0.249], [7.321, 4.946, 3.325], [9.791, 0.462, 10.128], [0.76, 9.395, 5.697], [8.263, 6.151, 6.037], [1.535, 7.252, 4.324], [2.43, 6.42, 6.713], [1.281, 4.932, 8.625], [6.376, 2.423, 2.736], [5.528, 8.571, 0.794], [1.482, 0.261, 8.0], [6.264, 5.072, 7.394], [9.082, 0.955, 7.245], [1.367, 4.692, 5.074], [2.505, 9.855, 3.806], [4.405, 0.605, 2.422], [3.263, 7.294, 1.376], [5.566, 6.635, 9.517], [4.88, 9.228, 8.764], [8.008, 2.608, 0.396], [8.513, 8.899, 6.249], [7.301, 8.568, 9.176], [6.826, 1.403, 6.067], [2.315, 1.567, 0.728], [4.816, 0.207, 5.0], [10.037, 2.671, 4.489], [0.212, 9.004, 3.042], [4.101, 3.166, 1.875], [0.746, 8.006, 0.657], [8.298, 3.577, 6.777], [5.969, 4.05, 9.795], [8.541, 5.557, 8.603], [4.612, 1.154, 7.372], [4.773, 2.922, 5.208], [5.688, 6.484, 2.349], [7.088, 1.944, 8.535], [10.248, 4.683, 2.974], [2.631, 9.504, 0.101], [3.871, 4.982, 8.435]], "Si": [[9.541, 1.956, 0.198], [5.795, 8.243, 9.672], [2.53, 5.872, 8.229], [0.679, 3.717, 3.971], [7.921, 2.059, 7.119], [1.247, 8.896, 4.266], [7.303, 6.481, 2.783], [5.136, 1.562, 5.912], [2.326, 6.001, 5.144], [7.9, 5.117, 7.226], [0.704, 4.461, 10.074], [2.462, 2.943, 1.551], [7.697, 7.636, 5.612], [4.113, 10.072, 3.676], [5.173, 1.888, 1.843], [5.431, 5.212, 8.768], [6.659, 2.603, 9.934], [2.303, 7.935, 0.171], [4.734, 7.746, 1.936]], "Ta": [[10.399, 9.94, 7.322]], "Y": [[3.362, 0.479, 9.065], [5.123, 4.361, 3.695], [9.088, 7.235, 9.733], [8.556, 3.07, 2.981], [0.811, 10.358, 1.263], [10.411, 6.738, 2.326], [6.552, 9.668, 7.248]]}}, "run_times": ["a learned potential's quench at 7 K/ps in LAMMPS, 4 melts to a run, 4 runs (399 to 402 atoms): 4,025 to 4,671 s each on 4 vCPUs (AMD EPYC).", "a learned potential's quench of 6 small cells in LAMMPS (79 atoms): 191 s on 4 vCPUs (AMD EPYC).", "r²SCAN relaxation, 6 runs (78 to 79 atoms): 54 to 134 s each on 16 vCPUs (Intel Xeon).", "r²SCAN single point, 6 runs (78 to 79 atoms): 5 to 15 s each on 16 vCPUs (AMD EPYC, Intel Xeon).", "HSE06 single point, 6 runs (78 to 79 atoms): 12 to 33 s each on 16 vCPUs (AMD EPYC, Intel Xeon)."]}